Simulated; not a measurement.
{"formula": "Sr6Au5P", "space_group": "Immm", "property": "Bader charges", "method": {"name": "r²SCAN, with Bader's analysis of the density", "program": "our DFT code", "known_error": "In our tests on over 100 crystals, our DFT code's and VASP's mean charges of an element differed by 0.01 e in the median, and by about 0.3 e at most, in perchlorates, where our DFT code's match a calculation with all the electrons."}, "notes": ["Sites are numbered by element in the order of the structure's list, and are given only where an element's atoms differ by 0.05 e or more.", "A Bader charge is not an oxidation state: in a salt it's usually smaller, and in an alloy it also counts how the atoms share the space.", "Our own script averages the atoms' charges, and gives any maximum of the density on a bond between two like atoms of a non-metal or metalloid to those atoms.", "Electrons between the atoms, as in an electride, count as an atom's unless the density has a maximum there.", "The values leave out spin–orbit coupling."], "values": {"mean_charges_e": {"Sr": 1.38, "Au": -1.28, "P": -1.83}, "charges_of_unlike_sites_e": {"Au1": -1.28, "Au2": -1.31, "Au3": -1.26}, "mean_basin_volumes_Å3": {"Sr": 19.3, "Au": 35.2, "P": 35.6}}, "structure": {"cell": {"a": 5.32, "b": 7.594, "c": 16.227}, "sites": [["Sr", "4g", 0, 0.2616, 0], ["Sr", "8l", 0, 0.244, 0.3385], ["Au", "2b", 0, 0.5, 0.5], ["Au", "4i", 0, 0, 0.1659], ["Au", "4j", 0.5, 0, 0.3203], ["P", "2c", 0.5, 0.5, 0]], "relaxed_in": "r²SCAN", "starting_structure": "a guess, made by putting other elements into a known structure and scaling its cell"}, "ground_state": {"method": "r²SCAN", "program": "our DFT code", "energy_above_hull_meV_per_atom": 67, "magnetic_order": "none"}, "run_times": {"this_property": ["Our DFT code, r²SCAN single point with Bader charges (12 atoms, 320 k-points): 16 s on 16 vCPUs (AMD EPYC)."]}}